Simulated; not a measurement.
{"series": "N replaced by 3 F (1/2 for each (1×1) cell), on bare (100) faces of the class: metallic nitride", "what_changes": "the material, and with it the slab's cell and thickness", "about": "These values are gathered from the members' own records, and the series may have further members that aren't given here. A pair of members is compared in the methods that have both. The methods disagree on it if two put it in opposite orders, each by more than any stated margin, and it's otherwise too close to tell if one is within that margin. Signs are counted likewise. A percentage is null where the mean size is within the margin. Agreement between methods doesn't show that they're right.", "quantities": [{"quantity": "the mean energy of N(surface) + 3 HF(g) → 3 F(surface) + NH₃(g), in eV", "methods_and_checks": [{"for": ["bare HfN(100), at 4.9 per nm²", "bare NbN(100), at 5.2 per nm²", "bare TiN(100), at 5.6 per nm²", "bare VN(100), at 6.0 per nm²", "bare ZrN(100), at 4.8 per nm²"], "about": "r²SCAN+rVV10, on the lowest structures that a search on learned potentials and DFT's relaxations found. A mean or a change counts from the starting surface. RPBE and rev-vdW-DF2 are single points on the r²SCAN+rVV10 structures and lattice, and of those only rev-vdW-DF2 has dispersion. The cell keeps the untreated lattice, so a modified layer can be strained. Energies have no zero-point, thermal or spin–orbit terms, and none is a barrier. These values haven't been checked against measurements."}, {"for": ["bare cubic TaN(100), at 5.2 per nm²"], "about": "r²SCAN+rVV10, on the lowest structures that a search on learned potentials and DFT's relaxations found. A mean or a change counts from the starting surface. RPBE and rev-vdW-DF2 are single points on the r²SCAN+rVV10 structures and lattice, and of those only rev-vdW-DF2 has dispersion. The cell keeps the untreated lattice, so a modified layer can be strained. Energies have no zero-point, thermal or spin–orbit terms, and none is a barrier. These values haven't been checked against measurements. "}], "members": [{"member": "bare HfN(100), at 4.9 per nm²", "note": "Back bonds broken in the cell, besides those of the atoms that were exchanged: 2. Added atoms that lie beneath a neighbour: 2. Atoms other than H, N, O, S and halogens that lie over 1.2 Å from the starting places that they best match: 2 Hf (up to 1.9 Å; 2 lifted by over 1.5 Å, and at most 1.8). Its own record lists a doubt.", "r²SCAN+rVV10": -4.28, "RPBE": -3.24, "rev-vdW-DF2": -3.62}, {"member": "bare NbN(100), at 5.2 per nm²", "note": "Back bonds broken in the cell, besides those of the atoms that were exchanged: 6. Added atoms that lie beneath a neighbour: 0. Atoms other than H, N, O, S and halogens that lie over 1.2 Å from the starting places that they best match: 2 Nb (up to 3.0 Å; 2 lifted by over 1.5 Å, and at most 2.2). Its own record lists a doubt.", "r²SCAN+rVV10": -3.23, "RPBE": -2.5, "rev-vdW-DF2": -2.63}, {"member": "bare TiN(100), at 5.6 per nm²", "note": "Back bonds broken in the cell, besides those of the atoms that were exchanged: 4. Added atoms that lie beneath a neighbour: 0. Atoms other than H, N, O, S and halogens that lie over 1.2 Å from the starting places that they best match: 2 Ti (up to 5.3 Å; 2 lifted by over 1.5 Å, and at most 2.5). New bonds among the surface's own atoms: 2 Ti–N.", "r²SCAN+rVV10": -3.83, "RPBE": -2.85, "rev-vdW-DF2": -3.19}, {"member": "bare VN(100), at 6.0 per nm²", "note": "Back bonds broken in the cell, besides those of the atoms that were exchanged: 2. Added atoms that lie beneath a neighbour: 0. Atoms other than H, N, O, S and halogens that lie over 1.2 Å from the starting places that they best match: 2 V (up to 3.3 Å; 2 lifted by over 1.5 Å, and at most 2.6). Its own record lists a doubt.", "r²SCAN+rVV10": -3.28, "RPBE": -1.8, "rev-vdW-DF2": -1.98}, {"member": "bare ZrN(100), at 4.8 per nm²", "note": "Back bonds broken in the cell, besides those of the atoms that were exchanged: 3. Added atoms that lie beneath a neighbour: 1. Atoms other than H, N, O, S and halogens that lie over 1.2 Å from the starting places that they best match: 2 Zr (up to 5.7 Å; 2 lifted by over 1.5 Å, and at most 2.6). New bonds among the surface's own atoms: 1 Zr–N. Its own record lists a doubt.", "r²SCAN+rVV10": -4.3, "RPBE": -3.44, "rev-vdW-DF2": -3.76}, {"member": "bare cubic TaN(100), at 5.2 per nm²", "note": "Back bonds broken in the cell, besides those of the atoms that were exchanged: 12. Added atoms that lie beneath a neighbour: 8. Atoms other than H, N, O, S and halogens that lie over 1.2 Å from the starting places that they best match: 8 Ta (up to 3.9 Å; 8 lifted by over 1.5 Å, and at most 3.9). With so many moved, another matching of the atoms could give far fewer broken and new bonds. The added atoms have parted a group of 28 of its own atoms from the rest, so which atom came from where is unsure. Its own record lists a doubt.", "r²SCAN+rVV10": -4.07, "RPBE": -3.66, "rev-vdW-DF2": -3.34}], "agreement": {"margin": 0.03, "all methods": {"on_each_member's_sign": {"agree": 6, "disagree": 0}, "on_each_pair's_order": {"agree": 11, "disagree": 3, "too_close_to_tell": 1}}, "RPBE against r²SCAN+rVV10": {"on_each_member's_sign": {"agree": 6, "disagree": 0}, "on_each_pair's_order": {"agree": 11, "disagree": 3, "too_close_to_tell": 1}, "mean_difference": 0.917, "mean_absolute_difference_as_percent_of_the_mean_size": 23.9, "mean_absolute_difference_in_changes_between_members_as_percent_of_their_mean_size": 74.5}, "rev-vdW-DF2 against r²SCAN+rVV10": {"on_each_member's_sign": {"agree": 6, "disagree": 0}, "on_each_pair's_order": {"agree": 13, "disagree": 1, "too_close_to_tell": 1}, "mean_difference": 0.745, "mean_absolute_difference_as_percent_of_the_mean_size": 19.4, "mean_absolute_difference_in_changes_between_members_as_percent_of_their_mean_size": 49.0}}}, {"quantity": "the change of the work function, in eV", "methods_and_checks": [{"for": ["bare HfN(100), at 4.9 per nm²", "bare NbN(100), at 5.2 per nm²", "bare TiN(100), at 5.6 per nm²", "bare VN(100), at 6.0 per nm²", "bare ZrN(100), at 4.8 per nm²"], "about": "r²SCAN+rVV10, on the lowest structures that a search on learned potentials and DFT's relaxations found. A mean or a change counts from the starting surface. RPBE and rev-vdW-DF2 are single points on the r²SCAN+rVV10 structures and lattice, and of those only rev-vdW-DF2 has dispersion. The cell keeps the untreated lattice, so a modified layer can be strained. Energies have no zero-point, thermal or spin–orbit terms, and none is a barrier. These values haven't been checked against measurements. A rebuilt layer's shift of levels depends on the structure that its search ended in, which all the methods share. In 76 such layers a second search moved it by a mean 22% (0.24 eV) in r²SCAN+rVV10, and by up to 2 eV, with a change of sign. It moved 78 plain overlayers' shifts by a mean 4%, and seven of those by 0.05 to 0.5 eV."}, {"for": ["bare cubic TaN(100), at 5.2 per nm²"], "about": "r²SCAN+rVV10, on the lowest structures that a search on learned potentials and DFT's relaxations found. A mean or a change counts from the starting surface. RPBE and rev-vdW-DF2 are single points on the r²SCAN+rVV10 structures and lattice, and of those only rev-vdW-DF2 has dispersion. The cell keeps the untreated lattice, so a modified layer can be strained. Energies have no zero-point, thermal or spin–orbit terms, and none is a barrier. These values haven't been checked against measurements. A rebuilt layer's shift of levels depends on the structure that its search ended in, which all the methods share. In 76 such layers a second search moved it by a mean 22% (0.24 eV) in r²SCAN+rVV10, and by up to 2 eV, with a change of sign. It moved 78 plain overlayers' shifts by a mean 4%, and seven of those by 0.05 to 0.5 eV."}], "members": [{"member": "bare HfN(100), at 4.9 per nm²", "note": "Its own record lists a doubt.", "r²SCAN+rVV10": 2.45, "RPBE": 2.48, "rev-vdW-DF2": 2.27}, {"member": "bare NbN(100), at 5.2 per nm²", "note": "Its own record lists a doubt.", "r²SCAN+rVV10": 2.76, "RPBE": 2.72, "rev-vdW-DF2": 2.5}, {"member": "bare TiN(100), at 5.6 per nm²", "r²SCAN+rVV10": 2.95, "RPBE": 2.6, "rev-vdW-DF2": 2.36}, {"member": "bare VN(100), at 6.0 per nm²", "note": "Its own record lists a doubt.", "r²SCAN+rVV10": 2.02, "RPBE": 1.56, "rev-vdW-DF2": 1.36}, {"member": "bare ZrN(100), at 4.8 per nm²", "note": "Its own record lists a doubt.", "r²SCAN+rVV10": 2.36, "RPBE": 2.4, "rev-vdW-DF2": 2.16}, {"member": "bare cubic TaN(100), at 5.2 per nm²", "note": "Its own record lists a doubt.", "r²SCAN+rVV10": 0.93, "RPBE": 0.89, "rev-vdW-DF2": 0.78}], "agreement": {"margin": 0.03, "all methods": {"on_each_member's_sign": {"agree": 6, "disagree": 0}, "on_each_pair's_order": {"agree": 14, "disagree": 1}}, "RPBE against r²SCAN+rVV10": {"on_each_member's_sign": {"agree": 6, "disagree": 0}, "on_each_pair's_order": {"agree": 14, "disagree": 1}, "mean_difference": -0.137, "mean_absolute_difference_as_percent_of_the_mean_size": 7.1, "mean_absolute_difference_in_changes_between_members_as_percent_of_their_mean_size": 29.3}, "rev-vdW-DF2 against r²SCAN+rVV10": {"on_each_member's_sign": {"agree": 6, "disagree": 0}, "on_each_pair's_order": {"agree": 14, "disagree": 1}, "mean_difference": -0.34, "mean_absolute_difference_as_percent_of_the_mean_size": 15.1, "mean_absolute_difference_in_changes_between_members_as_percent_of_their_mean_size": 30.9}}}]}